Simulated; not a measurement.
{"title": "Diffusion of H through Ir, as an interstitial", "series": ["H in elemental metals, between the sites", "Light impurities in Ir, between the sites"], "method": "Plane-wave PAW DFT in VASP 6.6.1, in a neutral periodic cell of the ideal crystal, of fixed size, with no spin–orbit coupling. The supercells have no spin, though PBEsol tested the guest's main structures for a moment. The learned potentials PET-OMat-S 1.0 and PET-MAD-S 1.6 proposed structures and shaped the optimiser's steps, and give none of the values. r²SCAN relaxed them with quicker settings: a coarse 2×2×2 k-mesh, a smearing of 0.2 eV, a cutoff of 400 eV, and softer PAW datasets, some with fewer semicore shells. Those also gave the guest's force constants, by central differences with the host held still. Its final energies are single points at 500 eV, with the recommended or harder datasets, on a 5×5×5 mesh in the coarse mesh's density (Harris's energy), extrapolated from a smearing of 0.1 eV to none. For those each structure was given any symmetry that it had within 0.1 Å, and stretched to those datasets' lattice, which was relaxed at 800 eV. r²SCAN+rVV10, PBEsol and RPBE gave single points at those structures on the coarse mesh, stretched to each one's own lattice (for r²SCAN+rVV10 only to first order, by the pressure), and take r²SCAN's correction for the mesh and its force constants. Each relaxed its own gases and elements.", "search": "Between them the potentials found 8 forms and tried 53 paths. r²SCAN's runs on those that could matter numbered 6 for single points, 2 for relaxations and 1 for searches for saddles. Each new saddle that converged was followed down to its ends. Twenty random cases were searched again, harder and from another seed but with the same potentials. They gave no path that was over 0.02 eV (1%) lower. The guest may push out a host atom that stays near, but the crystal has no other defect. In a real film, grain boundaries are often much faster than the lattice.", "definitions": "A migration barrier is the highest saddle of the lowest path found on which the guest can travel without end in those directions, over its lowest form. Directions are on the conventional cell's three axes. The diffusivity is a lone interstitial's, from harmonic transition-state theory for each hop found, summed over the crystal's network of them. It counts only the guest's own vibrations, and leaves out the host's, tunnelling, recrossing, expansion, melting and changes of phase. The theory fails where a barrier is under a few kT, and an error of 0.1 eV is 0.75 decades at 400 °C. The activation energy and D₀ are those of the tangent to ln D against 1/kT. The permeability is the interstitials' steady flux times a film's thickness, with 1 bar of each named gas on one side and no guest on the other. It assumes a dilute solution, surfaces in equilibrium with the gases, and that no compound of the guest forms, so under a reactive gas it's only a coefficient, to be scaled down to the guest's real activity. A relaxation volume is the defect's swelling of the crystal at a fixed shape: the rise in the cell's pressure times its volume, over the bulk modulus for an even scaling of the perfect crystal. A free crystal's can differ much where the crystal is anisotropic or its atoms shift under pressure, and a small one even in sign. The strain energy is roughly what the even swelling would release, and hasn't been taken off.", "known_errors": "The main method was set against measurements of hydrogen in metals: 7 activation energies were off by 22% on average (0.05 eV, at worst 0.19, and 5 too high), and their changes between hosts by 44%, with the right sign in 11 of the 12 large ones; 6 diffusivities were off by 0.3 decades on average (at worst 0.6, and 4 too high). That missed our marks for the activation energies. Any other quantity here is unchecked. In tests, a still finer mesh moved barriers by up to 0.04 eV (3%) in eight cases, harder datasets at 600 eV by up to 0.01 eV (1%) in six, and a self-consistent density by as much in five. The fine mesh's own correction can be 0.2 eV (about 10%), so the path that the coarse one chose may not be quite the lowest. The cell's size wasn't tested. Relaxation volumes come from the coarse mesh, and were up to 12% off for five interstitials, and probably about 20% for copper's vacancy, though one doubtful test gave 50%. A hop that seemed to lie well under the highest had only one single point, which can miss its top.", "host": {"name": "Ir", "structure": "face-centred cubic", "space_group": "Fm-3m (225)", "r²SCAN lattice constants, Å": [3.853, 3.853, 3.853], "r²SCAN bulk modulus, under a uniform stretch with no relaxation, GPa": 378, "supercell": "108 sites, about 12 Å or more from their images"}, "traps": "In r²SCAN, a vacancy binds this guest by 0.99 eV. Such traps lower the effective diffusivity, but not the steady permeation by interstitials.", "values": {"migration barrier in all three dimensions, eV": {"static": {"r²SCAN": 0.32, "r²SCAN+rVV10": 0.34, "PBEsol": 0.45, "RPBE": 0.33}, "with zero-point energies": {"r²SCAN": 0.45, "r²SCAN+rVV10": 0.47, "PBEsol": 0.57, "RPBE": 0.45}}, "agreement": "r²SCAN, r²SCAN+rVV10, PBEsol and RPBE put the lowest static barrier from 0.32 to 0.45 eV, a spread of 41% of r²SCAN's value. Only r²SCAN is at its own minimum and saddle, which may explain part of that.", "diffusivity": {"log₁₀ D, with D in m²/s": {"100 °C": {"r²SCAN": -12.5, "r²SCAN+rVV10": -12.8, "PBEsol": -14.2, "RPBE": -12.6}, "400 °C": {"r²SCAN": -9.9, "r²SCAN+rVV10": -10.1, "PBEsol": -10.9, "RPBE": -10.0}, "800 °C": {"r²SCAN": -8.8, "r²SCAN+rVV10": -8.9, "PBEsol": -9.4, "RPBE": -8.8}}, "activation energy at 400 °C, eV": {"r²SCAN": 0.41, "r²SCAN+rVV10": 0.44, "PBEsol": 0.54, "RPBE": 0.42}, "log₁₀ D₀ at 400 °C, with D₀ in m²/s": {"r²SCAN": -6.8, "r²SCAN+rVV10": -6.8, "PBEsol": -6.8, "RPBE": -6.8}}, "r²SCAN's diffusivity of deuterium over that of H": {"100 °C": 2.05, "400 °C": 1.08, "800 °C": 0.85}, "log₁₀ of the permeability, in atoms m⁻¹ s⁻¹": {"under H₂": {"100 °C": {"r²SCAN": 0.1, "r²SCAN+rVV10": 0.1, "PBEsol": 1.2, "RPBE": -0.8}, "400 °C": {"r²SCAN": 8.7, "r²SCAN+rVV10": 8.7, "PBEsol": 9.3, "RPBE": 8.2}, "800 °C": {"r²SCAN": 12.7, "r²SCAN+rVV10": 12.7, "PBEsol": 13.1, "RPBE": 12.4}}}}, "the lowest form, in r²SCAN": {"form": "The guest lies 1.93 Å from the nearest site, which is one of Ir.", "guest's nearest atoms' distances, Å": {"Ir": [1.97, 1.97, 1.97, 1.97, 1.97, 1.97]}, "guest's Bader charge, e": 0.01, "guest's Bader volume, Å³": 2.0, "quanta of the guest's vibrations, meV": [57, 57, 57], "relaxation volume, Å³": 2.7, "strain energy of the fixed cell, eV": 0.01, "atoms around the guest (x y z from it, Å)": "Ir 0.00 0.00 -1.97; Ir 0.00 0.00 1.97; Ir -1.97 0.00 0.00; Ir 1.97 0.00 0.00; Ir 0.00 -1.97 0.00; Ir 0.00 1.97 0.00; Ir -1.93 -1.93 -1.93; Ir -1.93 1.93 -1.93; Ir 1.93 -1.93 -1.93; Ir 1.93 1.93 -1.93; Ir -1.93 -1.93 1.93; Ir -1.93 1.93 1.93; Ir 1.93 -1.93 1.93; Ir 1.93 1.93 1.93"}, "the highest saddle for travel in all three dimensions, in r²SCAN": {"on a hop in which": "the guest moves 1.67 Å", "form": "The guest lies 1.57 Å from the nearest site, which is one of Ir.", "guest's nearest atoms' distances, Å": {"Ir": [1.69, 1.69, 1.69]}, "guest's Bader charge, e": -0.12, "guest's Bader volume, Å³": 2.2, "quanta of the guest's vibrations across the path, meV": [212, 212], "relaxation volume, Å³": 3.9, "strain energy of the fixed cell, eV": 0.01, "atoms around the guest (x y z from it, Å)": "Ir -0.70 -0.70 1.37; Ir 1.37 -0.70 -0.70; Ir -0.70 1.37 -0.70; Ir 1.29 1.29 1.29; Ir -0.65 -0.65 -2.58; Ir -2.58 -0.65 -0.65; Ir -0.65 -2.58 -0.65; Ir 1.28 1.28 -2.59; Ir -2.59 1.28 1.28; Ir 1.28 -2.59 1.28"}, "path": {"about": "These hops can be repeated without end, with any steps between forms that differ by under 0.35 Å, which are taken to have no barrier and aren't listed. Energies here are r²SCAN's with the quicker settings, which can be 0.1 eV or more off, over form A, which is the lowest. A form with no energy wasn't fully relaxed in DFT, and its shape may be a learned potential's.", "forms": {"A": {"energy, eV": 0.0, "form": "The guest lies 1.93 Å from the nearest site, which is one of Ir.", "guest's nearest atoms' distances, Å": {"Ir": [1.97, 1.97, 1.97, 1.97, 1.97, 1.97]}}, "B": {"energy, eV": 0.18, "form": "The guest lies 1.67 Å from the nearest site, which is one of Ir.", "guest's nearest atoms' distances, Å": {"Ir": [1.77, 1.77, 1.77, 1.77]}}}, "hops": [{"from": "A", "to": "B", "in which": "the guest moves 1.67 Å", "top, eV": 0.33}, {"from": "B", "to": "A", "in which": "the guest moves 1.67 Å", "top, eV": 0.33}]}, "run_times": ["a perfect crystal, relaxed in r²SCAN in VASP, 3 runs (1 atoms): 59 to 123 s each on 32 vCPUs (AMD EPYC, Intel Xeon).", "a perfect crystal, relaxed in PBEsol in VASP, 2 runs (1 atoms): 42 to 45 s each on 32 vCPUs (AMD EPYC).", "a perfect crystal, relaxed in RPBE in VASP, 2 runs (1 atoms): 52 to 57 s each on 32 vCPUs (AMD EPYC).", "a perfect crystal, relaxed in r²SCAN+rVV10 in VASP, 2 runs (1 atoms): 91 to 92 s each on 32 vCPUs (AMD EPYC).", "a reference gas, relaxed in r²SCAN in VASP, with its vibrations (2 atoms): 197 s on 16 vCPUs (AMD EPYC).", "a reference gas, relaxed in PBEsol in VASP, with its vibrations (2 atoms): 195 s on 16 vCPUs (AMD EPYC).", "a reference gas, relaxed in RPBE in VASP, with its vibrations (2 atoms): 90 s on 16 vCPUs (AMD EPYC).", "a reference gas, relaxed in r²SCAN+rVV10 in VASP, with its vibrations (2 atoms): 550 s on 16 vCPUs (AMD EPYC).", "single points in r²SCAN and r²SCAN+rVV10 in VASP, with Bader charges by critic2, and r²SCAN's levels on the fine mesh, 4 runs (108 to 109 atoms): 1,975 to 2,973 s each on 32 vCPUs (AMD EPYC, Intel Xeon).", "a PBEsol single point in VASP, on the coarse mesh, 4 runs (108 to 109 atoms): 537 to 746 s each on 16 vCPUs (AMD EPYC, Intel Xeon).", "a RPBE single point in VASP, on the coarse mesh, 4 runs (108 to 109 atoms): 698 to 910 s each on 16 vCPUs (AMD EPYC).", "a search for forms and paths with the learned potential PET-OMat-S 1.0, which only proposes structures (109 atoms): 618 s on 8 vCPUs (AMD EPYC).", "a search for forms and paths with the learned potential PET-MAD-S 1.6, which only proposes structures (109 atoms): 1,218 s on 8 vCPUs (AMD EPYC).", "the choice of the next runs, with any further paths from the learned potential PET-OMat-S 1.0, 3 runs: 2 to 3 s each on 4 vCPUs (AMD EPYC).", "a r²SCAN single point in VASP, to screen a proposed structure, 6 runs (109 atoms): 652 to 853 s each on 16 vCPUs (AMD EPYC).", "a r²SCAN relaxation in VASP, with the guest's force constants, 2 runs (109 atoms): 2,047 to 2,572 s each on 32 vCPUs (AMD EPYC).", "a r²SCAN search for a saddle in VASP, with the guest's force constants and a descent to its ends (109 atoms): 4,839 s on 32 vCPUs (AMD EPYC).", "PBEsol single points in VASP, with and without spin, 2 runs (109 atoms): 2,051 to 2,429 s each on 16 vCPUs (AMD EPYC)."]}